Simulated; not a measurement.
{"step": "AlH2Cl* → AlHCl* + H*", "face": "η₂-CuAl(001)", "method": "r²SCAN+rVV10 single points in two plane-wave PAW programs, our DFT code and VASP 6.6.1 (at 600 eV, mostly on its GW or hard potentials, with real-space projectors and from a rough start in RPBE), on a saddle and the minima on its two sides, as rev-vdW-DF2 made them from a learned potential's path. They share the slab of 115 atoms, the k-mesh and the smearing. Both values are without spin, so that they can be compared. rev-vdW-DF2 found no moment at the saddle, though r²SCAN may have a lower, magnetic state. The minima needn't be the lowest states of the reactants and products, and a star marks what is adsorbed. This tests the programs, and says nothing of the functional's own error.", "bonded": {"before": "Al to 3 Al and 2 Cu; H to 1 Al; H to 1 Cu", "top": "Al to 3 Al and 2 Cu; H to 1 Al; H to 1 Cu", "after": "Al to 3 Al and 2 Cu; H to 1 Al; H to 1 Al and 1 Cu"}, "top_above_the_minimum_before_it_eV": {"our DFT code": 0.188, "VASP": 0.196, "difference": "0.008 eV, 4.2% of their mean size"}, "top_above_the_minimum_after_it_eV": {"our DFT code": 0.082, "VASP": 0.088, "difference": "0.006 eV, of values near zero"}, "run_times": ["r²SCAN+rVV10 single point on a slab in our DFT code, with a search for lower electronic states, 3 runs (119 atoms): 217 to 362 s each on 16 vCPUs (AMD EPYC, Intel Xeon)."]}